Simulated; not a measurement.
{"reaction": "ScBr3 + CH3CH2OH → Sc(CH3CH2O)Br2 + HBr", "what": "Protolysis in the gas: the CH3CH2O of CH3CH2OH takes the place of Br on Sc, and that leaves with its H.", "about": "One reaction of two uncharged molecules in the gas. The first is a precursor for atomic layer or chemical vapour deposition, a fragment of one or the product of its earlier exchanges, and the other a co-reactant, etchant, by-product or radical that it may meet. Such reactions run where doses overlap, and are only analogues of those on a surface. The reaction was listed by rule, so the same pair may react faster in another way, and its molecules may never have been made. Each is taken as a monomer, though some, such as BH3 and many of Al's, dimerise. Formulas show which atoms are joined, and no multiple bonds.", "method": {"program": "PySCF 2.15.1, in Gaussian basis sets with density fitting. Elements beyond Kr have scalar-relativistic core potentials, and lighter ones no relativity.", "search": "The learned potential OrbMol-v2 searched each molecule's shapes, conformers and spins. It sought the path from random guesses with the bonds half made, and by drawing the free molecules together, and followed each saddle down on both sides. Isomers of one complex are taken to interconvert freely.", "structures": "The lowest few forms of each molecule and the lowest path's saddles were relaxed in ωB97X-D3(BJ), in def2-TZVP with def2-SVP on C and H. So were that path's intermediates, and the reactants' complex and the deepest one where the potential binds them by over 34 kJ/mol, in one whole spin. That functional also gave the harmonic vibrations (by finite differences), the dipoles, the Mayer bond orders and the Hirshfeld charges, whose free atoms are spherical, spin-restricted Hartree–Fock ones.", "energies": "Single points on those structures in def2-TZVPD, with no counterpoise correction. ωB97M-V is the main method, and each molecule has the spin that is lowest in it. Open shells are unrestricted, and so is a singlet saddle, pair's complex or molecule with a partly filled d shell, where ωB97X-D3(BJ) finds that lower. Those states were tested for stability only in that functional, from which the others start. The d⁰ molecules of Cr, Ru and Os were tested too, unless a doubt says otherwise, but are taken as open shells only where all four functionals prefer that by 8 kJ/mol or more, since exact exchange favours it. Other singlet molecules are restricted and untested. r²SCAN has no exact exchange, and usually puts barriers too low. Spin–orbit coupling is left out, but for the levels of free O, OH and halogen atoms, which are from separate first-order PBE0 runs in our DFT code.", "CCSD(T)": "On restricted Hartree–Fock orbitals with a frozen core, in def2-TZVPP, plus MP2's change on going to def2-QZVPP. It isn't extrapolated to a complete basis. Transition metals' outer s and p shells, and the d shells of Ga to Br and In to I, are correlated in these valence bases with no counterpoise correction, which overbinds their saddles and complexes (by up to 26 kJ/mol, or 39%, in a few tests in MP2).", "thermal_terms": "Ideal gases at 1 bar, of rigid rotors with unscaled harmonic vibrations, each in one conformer. The entropy of modes under about 100 cm⁻¹ is damped by Grimme's formula. All the methods share these terms.", "rates": "Transition-state theory from the free reactants over each saddle, with Eckart's tunnelling. That is in series with their meeting, as hard spheres 5 Å across, and with the products' parting, by detailed balance with such a meeting (or for a single product, with its falling apart at kT/h). They're forward rates, in the limit of high pressure, with any complex in a steady state. An error of 10 kJ/mol changes one eightfold at 300 °C. The shared entropies' error can be tenfold too, and isn't in the spread."}, "known_errors": ["Against measurements on small molecules, ωB97M-V missed three of our five marks. Its reaction enthalpies are off by 7 kJ/mol on average (8%) in 27 cases with no transition metal, which passed, and by 20 (24%) in 14 with one, which missed. Its 16 rates of abstraction are off threefold on average, which passed. Its 12 other rates are off twentyfold, and their changes between like cases by 106%, which missed. The worst are its only two of transition metals: Ti(NMe2)4 with NH3 is ten million times too slow, for no known reason, and Fe(CO)4 with H2, which changes spin, 20,000 times too fast. Its 20 activation energies are off by 7 kJ/mol (42%), which missed. In that order CCSD(T), which lacks that Ti case, is off by 6%, 16%, elevenfold, eightfold and 21%. Four more cases have no calculated rate. Nearly all the rates are of silanes and germanes, and none is of Mo, W, Ru, Rh or Ir, nor of an exchange between centres, a silylation, an addition to an oxo or a transfer of O.", "In 47 random cases with a rate, most of them small, a separate search from other random starts gave one over ten times higher in 1 (2%), by 300,000 times, and over ten times lower in 2.", "DFT refines only the potential's lowest saddle for a stage, unless that fails. "], "molecules": {"ScBr3": {"spin": "singlet", "reacting_bonds": ["Sc–Br 2.41 Å, order 1.12"], "charges_e": ["Sc +0.59"], "dipole_D": 0.01, "symmetry_number": 6}, "CH3CH2OH": {"spin": "singlet", "reacting_bonds": ["H–O 0.96 Å, order 0.98"], "dipole_D": 1.66, "symmetry_number": 1}, "Sc(CH3CH2O)Br2": {"spin": "singlet", "reacting_bonds": ["Sc–O 1.81 Å, order 1.07"], "charges_e": ["Sc +0.67"], "dipole_D": 3.84, "symmetry_number": 1}, "HBr": {"spin": "singlet", "reacting_bonds": ["H–Br 1.42 Å, order 0.99"], "dipole_D": 0.95, "symmetry_number": 1}}, "reaction_enthalpy_at_298_K_kJ_mol": {"ωB97M-V": 3.9, "PW6B95-D3(BJ)": 8.2, "PBE0-D3(BJ)": 10.1, "r²SCAN-D4": 7.0, "CCSD(T)": 5.3, "range": "6.2 kJ/mol, of values near zero", "signs": "agree"}, "of_which_zero_point_kJ_mol": -11.8, "reaction_entropy_at_298_K_J_mol_K": -5.9, "ωB97M-V_reaction_free_energy_at_1_bar_kJ_mol": {"100 °C": 6.5, "200 °C": 7.6, "300 °C": 8.7, "400 °C": 9.7}, "paths": [{"whole_spin": "singlet", "tries": 248, "path": "The lowest that one search found. A lower one may exist.", "another_search": "Those tries were in two searches, and the other's path is 0.8 powers of ten slower at 300 °C in ωB97M-V.", "stages": [{"no_barrier": "On the potential the free products can fall together into the reactants' complex with no barrier. ωB97X-D3(BJ) single points at 21 places on that approach, from +1 to -187 kJ/mol over those molecules in their lowest spins, show none over 4 kJ/mol, though one between two of them wouldn't show, and that functional and basis tend to bind more than ωB97M-V does."}], "lowest_complexes_found": [{"what": "the reactants' complex", "enthalpy_over_the_free_reactants_at_298_K_kJ_mol": {"ωB97M-V": -148.7, "PW6B95-D3(BJ)": -143.5, "PBE0-D3(BJ)": -144.3, "r²SCAN-D4": -144.7, "range": "5.2 kJ/mol, 4% of their mean size", "signs": "agree"}, "entropy_at_298_K_J_mol_K": -153.8, "parting": ["Sc–Br 2.45 Å, order 1.02", "H–O 0.97 Å, order 0.93"], "forming": ["Sc–O 2.13 Å, order 0.37", "H–Br 3.06 Å, order 0.00"], "charge_on_the_first_reactants_atoms_e": -0.32}]}], "rates": {"no_saddle": "The methods enter only by the reaction's free energy, so their agreement says nothing of the rate's error.", "°C": [100, 200, 300, 400], "log10_rate_constant_cm3_per_molecule_and_s": {"ωB97M-V": [-10.5, -10.4, -10.3, -10.2], "PW6B95-D3(BJ)": [-11.1, -10.8, -10.7, -10.5], "PBE0-D3(BJ)": [-11.3, -11.0, -10.8, -10.7], "r²SCAN-D4": [-10.9, -10.7, -10.6, -10.4], "CCSD(T)": [-10.7, -10.5, -10.4, -10.3], "range": [0.8, 0.6, 0.5, 0.5]}, "ωB97M-V_log10_chance_per_collision": [-1.0, -1.0, -0.9, -0.9], "ωB97M-V_limited_at_300_°C_by": "the products' parting, so this is only a ceiling, and the need to line up can make the real rate far lower"}, "doubts": ["Some of these results are doubtful; see the notes after them."], "notes_on_the_results": {"doubts": ["At 100 °C and 1 bar a complex's free energy in ωB97M-V is 90 kJ/mol under both the free reactants' and the products'. So once collisions have cooled it the pair can be held there, and the products may come far more slowly than this rate, which counts only free reactants."]}, "run_times": ["search over shapes, conformers and spins, with the learned potential OrbMol-v2, 4 runs (2 to 11 atoms): 14 to 26 s each on 4 vCPUs (AMD EPYC, Intel Xeon).", "ωB97X-D3(BJ) relaxations and vibrations, and single points in four functionals, in PySCF, 2 runs (4 to 11 atoms): 132 to 514 s each on 8 vCPUs (AMD EPYC, Intel Xeon).", "ωB97X-D3(BJ) relaxations and vibrations, and single points in four functionals, in PySCF, 2 runs (2 to 9 atoms): 10 to 112 s each on 4 vCPUs (AMD EPYC, Intel Xeon).", "search for a reaction's path, with the learned potential OrbMol-v2, 2 runs (13 atoms): 212 to 442 s each on 16 vCPUs (AMD EPYC, Intel Xeon).", "ωB97X-D3(BJ) saddle search and vibrations, and single points in four functionals, in PySCF (13 atoms): 3,887 s on 8 vCPUs (AMD EPYC).", "ωB97X-D3(BJ) relaxation of a complex, its vibrations, and single points in four functionals, in PySCF, 2 runs (13 atoms): 1,471 to 1,896 s each on 8 vCPUs (AMD EPYC).", "CCSD(T) in a triple-zeta basis, and MP2 in that and a quadruple-zeta one, in PySCF (13 atoms): 4,829 s on 32 vCPUs (AMD EPYC).", "ωB97X-D3(BJ) single points along a path, in PySCF (13 atoms): 704 s on 8 vCPUs (AMD EPYC).", "CCSD(T) in a triple-zeta basis, and MP2 in that and a quadruple-zeta one, in PySCF (4 atoms): 346 s on 8 vCPUs (AMD EPYC).", "CCSD(T) in a triple-zeta basis, and MP2 in that and a quadruple-zeta one, in PySCF, 2 runs (2 to 9 atoms): 6 to 73 s each on 4 vCPUs (AMD EPYC, Intel Xeon).", "CCSD(T) in a triple-zeta basis, and MP2 in that and a quadruple-zeta one, in PySCF (11 atoms): 2,582 s on 16 vCPUs (AMD EPYC)."]}